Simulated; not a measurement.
{"formula": "Lu2Ta2O7", "space_group": "Fd-3m", "property": "orbital make-up of the electronic states", "method": {"name": "r²SCAN, with Löwdin's projections of the states", "program": "our DFT code", "known_error": "In our tests on 61 crystals, our DFT code and VASP agreed within 0.05 eV on a centre and 1 point on a share nine times in ten, but another choice of orbitals often changes a share by 10 to 60% of itself, and typically moves a centre by 0.1 eV, or by 0.3 for an early metal's d and 0.7 for a metal's p."}, "notes": ["Our DFT code projects the states on free atoms' orbitals, made orthogonal by Löwdin's method, and our own script averages over energy, so counts and shares are approximate.", "A shell's centre is the mean energy of the middle 80% of its filled states, over all its element's atoms, and its marks are the means around their 10% and 90% points. Its count includes its share of the bonds, so a formally empty shell has one too.", "What a shell has below the lowest energy that is counted, as in the 2s bands of N, O and F, is left out, so its count can be short.", "Energies are from the Fermi level, and states are counted down to −12 eV. A shell may have gaps between its marks, so its centre is a mean and needn't be a level. Weight in a distant band can pull a mark far out, and the centre too.", "Densities of states are of both spins, and are converged to about 5%, except beside narrow peaks and in dips. Those at the Fermi level are averaged over about 0.1 eV, so beside a steep edge they take in its tail.", "The rest of the states lies in shells that aren't named, such as most elements' outer s, or in no orbital, as between the atoms. Most metals' empty p shells aren't projected on, so their neighbours' counts and shares take in part of that weight.", "The d shell of Lu is wide enough to take in part of the neighbours' states, so its weight in the filled states and at the Fermi level can be too high.", "r²SCAN puts Lu's filled 4f levels too high, so their centre is too shallow.", "These states are calculated without spin–orbit coupling, which would split Lu 4f and Ta 5d."], "caution": "The crystal's structure or ground state is in some doubt; see the notes after the results.", "values": {"filled_shells": {"Lu 5d": {"electrons_per_atom": 1.1, "centre_eV": -7.08, "lower_mark_eV": -8.8, "upper_mark_eV": -4.8}, "Lu 4f": {"electrons_per_atom": 14.0, "centre_eV": -5.71, "lower_mark_eV": -6.2, "upper_mark_eV": -5.2}, "Ta 5d": {"electrons_per_atom": 2.6, "centre_eV": -6.4, "lower_mark_eV": -9.1, "upper_mark_eV": -0.7}, "O 2p": {"electrons_per_atom": 4.9, "centre_eV": -6.63, "lower_mark_eV": -8.8, "upper_mark_eV": -4.6}}, "states_at_the_fermi_level_per_eV_per_atom": 0.09, "mean_states_per_eV_per_atom_in_ranges_from_the_fermi_level": {"−1.5 to 0 eV": 0.1, "−0.3 to 0 eV": 0.065, "0 to 0.3 eV": 0.2, "0 to 1.5 eV": 0.61}, "shares_at_the_fermi_level_percent": {"Ta 5d": 85, "O 2p": 7, "Lu 5d": 3, "the rest": 4}, "states_at_the_fermi_level_per_eV_per_atom_of_its_element": {"Lu 5d": 0.015, "Lu 4f": 0.0, "Ta 5d": 0.42, "O 2p": 0.01}}, "structure": {"origin_choice": 2, "cell": {"a": 10.145}, "sites": [["Lu", "16c", 0, 0, 0], ["Ta", "16d", 0.5, 0.5, 0.5], ["O", "8a", 0.125, 0.125, 0.125], ["O", "48f", 0.4015, 0.125, 0.125]], "relaxed_in": "r²SCAN", "starting_structure": "a guess, made by putting other elements into another crystal's structure, and relaxing or resizing it with learned potentials"}, "ground_state": {"method": "r²SCAN", "program": "our DFT code", "energy_above_hull_meV_per_atom": 126, "magnetic_order": "none"}, "notes_on_the_results": {"notes": ["Within 1.5 eV of the Fermi level the density of states, per eV and atom and averaged over about 0.1 eV, is highest (1.02) at +0.75 eV. It stays above half of that from +0.28 to +1.28 eV. Within 1.5 eV of the Fermi level it is lowest (0.001) at the upper end of that range.", "The remaining notes are on the crystal's structure and ground state.", "The ground state's bands, in r²SCAN, touch or overlap only slightly, and that functional can close a real gap."]}, "run_times": {"this_property": ["Our DFT code, r²SCAN single point with density of states (22 atoms, 6×6×6 k-mesh, 11×11×11 k-mesh for the density of states): 33 s on 16 vCPUs (AMD EPYC)."]}}